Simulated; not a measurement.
{"formula": "Ca2Nb2O7", "space_group": "Cmc2_1", "property": "band gap", "method": {"name": "HSE06, without phonons or spin–orbit coupling, but for the values that name the coupling", "program": "dft"}, "notes": ["Coordinates of k are in the reciprocal axes of the conventional cell."], "values": {"band_gap_eV": 4.47, "gap_type": "indirect", "valence_top_at": "zone-boundary point k = (0.5, 0.5, 0)", "conduction_bottom_at": "Γ", "least_direct_gap_eV": 4.7, "least_direct_gap_at": "Γ", "band_gap_with_spin_orbit_eV": 4.47}, "measured": ["Measured on Ca2Nb2O7 (phase not stated): band gap 4.3 eV (powder)."], "structure": {"cell": {"a": 3.879, "b": 26.363, "c": 5.594}, "sites": [["Ca", "4a", 0, 0.0505, 0], ["Ca", "4a", 0, 0.2127, 0.4448], ["Nb", "4a", 0, 0.3388, 0.4875], ["Nb", "4a", 0, 0.4415, 0.0109], ["O", "4a", 0, 0.0452, 0.5534], ["O", "4a", 0, 0.1485, 0.0271], ["O", "4a", 0, 0.2829, 0.6988], ["O", "4a", 0, 0.3007, 0.2139], ["O", "4a", 0, 0.3839, 0.8358], ["O", "4a", 0, 0.4111, 0.339], ["O", "4a", 0, 0.4858, 0.735]], "relaxed_in": "r²SCAN", "starting_structure": "a guess, made by putting other elements into another crystal's structure, and relaxing or resizing it with learned potentials"}, "ground_state": {"method": "r²SCAN", "program": "dft", "energy_above_hull_meV_per_atom": 22, "band_gap_eV": 3.45, "magnetic_order": "none"}, "notes_on_the_results": {"notes": ["Spin–orbit coupling doesn't change the gap in r²SCAN on this structure, and so is taken not to change HSE06's.", "The remaining notes are on the crystal's structure and ground state.", "The crystal lies 22 meV per atom above another structure of this formula, in space group Pna2_1."], "on_the_method": {"known_error": "In our tests on 35 oxides of early transition metals to which it gave over 4 eV, HSE06's gap was always wider than the measured one, mostly an edge of absorption, by 1.0 eV on average."}}, "run_times": {"this_property": ["HSE06 single point with band energies (22 atoms, 36 k-points, bands at 5 k-points): 56 s on 16 vCPUs (AMD EPYC).", "r²SCAN+SOC single point with band energies (22 atoms, 40 k-points, with a search for the band edges over many further k-points): 85 s on 16 vCPUs (AMD EPYC).", "Together these used 38 vCPU-minutes.", "Of these, the runs added for a study of the band edges with spin–orbit coupling (methods run: r²SCAN+SOC) used 23 vCPU-minutes.", "A calculation may also rest on runs that weren't added for it."]}}